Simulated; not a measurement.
{"material": "P4₂/mnm TiO₂(100) on P-3m1 SbTe(0001)", "family": "junctions of semiconductors and insulators", "design": {"substrate": "SbTe", "film": "TiO2", "fit": 1}, "method": "Our DFT code. r²SCAN+rVV10 with PAW at 480 eV and a dipole correction, on two stoichiometric slabs that meet at one interface, in vacuum. A metal's slab is about 12 Å thick, and another's about 18 to 22 Å, or less in the densest crystals. The learned potential PET-MAD, with D3, thins the strained film, relaxes each slab's far face, and searches the placings of a few stored endings. It moves a magnetic metal, and some other magnets, only as a whole, and those thin as a usual metal does. For up to three pairs of endings, DFT then relaxes up to 6 Å on each side of the interface, with the rest of the film rigid, and the same atoms of each slab alone. The values are those of the pair with the highest work of separation less the cost of its two cuts, which is the potential's less what the bare slabs gain in DFT. Band edges are the unstrained bulk crystals' in HSE06, plus spin–orbit shifts from r²SCAN in VASP where an element is as heavy as Cu (in a magnet, only with Se, Br, Te or I). They are lined up by the atoms' potentials in each slab's middle, and followed to the interface along any field there. Where a metal's carriers enter r²SCAN's own bands, they are read just behind the relaxed atoms. The crystals were relaxed once beforehand in VASP's r²SCAN+rVV10, and PET-MAD ranked their faces.", "check_against_measurements": {"summary": "The valence offsets were compared with published measurements on 103 pairs, whatever face was measured, and the conduction offsets on 40, many of them derived from measured gaps. They were 0.91 and 0.93 eV off (root mean square). Half of the valence offsets were within 0.38 eV, but 19 missed by over 1 eV, and the worst by 3.9 eV. Sorted afterwards, those with a face that is said to be made neutral by a partly filled plane, or with a warning of a field, did no better than predicting no change, and those with a gap of over 6 eV were about 1.2 eV off. The work and the dipole are unchecked. About a fifth of the library was added after this comparison: most of its magnets, ordered alloys and semimetals, every crystal of over 24 atoms, and those with Pr, Nd or a noble gas.", "properties": {"valence offset": {"bar": "missed, with a mean error in a change of 0.92 eV, against a bar of 0.35 and 1.76 for predicting no change", "least_change_taken_as_resolved": "0.95 eV"}, "conduction offset": {"bar": "missed, with a mean error in a change of 0.70 eV, against a bar of 0.35 and 1.42 for predicting no change", "least_change_taken_as_resolved": "0.95 eV"}}}, "no_result": "The band edges of bulk SbTe couldn't be calculated, so no DFT was run on the interface. The electrons did not reach self-consistency.", "run_times": ["r²SCAN+rVV10 potentials and edges of a bulk crystal in our DFT code, 2 runs (6 to 12 atoms): 4 to 6 s each on 16 vCPUs (AMD EPYC).", "HSE06 band edges of a bulk crystal in our DFT code, 2 runs (6 to 12 atoms): 6 to 38 s each on 16 vCPUs (AMD EPYC).", "a step, with no result: 763 s on 16 vCPUs (AMD EPYC).", "structure search with the learned potential PET-MAD and D3 (276 atoms): 640 s on 16 vCPUs (AMD EPYC)."]}